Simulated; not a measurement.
{"series": "Reactions of CoCp(CO) in the gas: oxidative addition", "what_changes": "the other molecule", "about": "These values are gathered from the members' own records, and the series may have further members that aren't given here. A pair of members is compared in the methods that have both. The methods disagree on it if two put it in opposite orders, each by more than any stated margin, and it's otherwise too close to tell if one is within that margin. Signs are counted likewise. A percentage is null where the mean size is within the margin. Agreement between methods doesn't show that they're right.", "quantities": [{"quantity": "the reaction's enthalpy at 298 K, in kJ/mol", "methods_and_checks": ["Single points in def2-TZVPD in PySCF, on ωB97X-D3(BJ) structures (or in a few cases ωB97X-V's) that the learned potential OrbMol-v2 proposed, with harmonic thermal terms. Each is one reaction of free molecules in the gas, which was listed by rule, and the pair may react faster in another way. Against measurements on small molecules, ωB97M-V missed three of our five marks. Its reaction enthalpies are off by 7 kJ/mol on average (8%) in 27 cases with no transition metal, which passed, and by 20 (24%) in 14 with one, which missed. Its 16 rates of abstraction are off threefold on average, which passed. Its 12 other rates are off twentyfold, and their changes between like cases by 106%, which missed. The worst are its only two of transition metals: Ti(NMe2)4 with NH3 is ten million times too slow, for no known reason, and Fe(CO)4 with H2, which changes spin, 20,000 times too fast. Its 20 activation energies are off by 7 kJ/mol (42%), which missed. In that order CCSD(T), which lacks that Ti case, is off by 6%, 16%, elevenfold, eightfold and 21%. Four more cases have no calculated rate. Nearly all the rates are of silanes and germanes, and none is of Mo, W, Ru, Rh or Ir, nor of an exchange between centres, a silylation, an addition to an oxo or a transfer of O."], "members": [{"member": "CoCp(CO) + CH3CH2I → Co(C2H5)CpI(CO) (Cp is cyclopentadienyl, C5H5) (CoCp(CO) as a triplet)", "note": "Its own record has doubts.", "ωB97M-V": -71.6, "PW6B95-D3(BJ)": -68.2, "PBE0-D3(BJ)": -68.5, "r²SCAN-D4": -123.9}, {"member": "CoCp(CO) + CH3OH → CoH(CH3O)Cp(CO) (Cp is cyclopentadienyl, C5H5) (CoCp(CO) as a triplet)", "note": "Its own record has doubts.", "ωB97M-V": 48.0, "PW6B95-D3(BJ)": 57.7, "PBE0-D3(BJ)": 58.6, "r²SCAN-D4": -6.4}, {"member": "CoCp(CO) + Cl2 → CoCpCl2(CO) (Cp is cyclopentadienyl, C5H5) (CoCp(CO) as a triplet)", "note": "Its own record has doubts.", "ωB97M-V": -247.5, "PW6B95-D3(BJ)": -241.0, "PBE0-D3(BJ)": -236.7, "r²SCAN-D4": -292.8}, {"member": "CoCp(CO) + GeH4 → CoH(GeH3)Cp(CO) (Cp is cyclopentadienyl, C5H5) (CoCp(CO) as a triplet)", "note": "Its own record has doubts.", "ωB97M-V": -62.6, "PW6B95-D3(BJ)": -56.0, "PBE0-D3(BJ)": -66.1, "r²SCAN-D4": -119.6}, {"member": "CoCp(CO) + H2 → CoH2Cp(CO) (Cp is cyclopentadienyl, C5H5) (CoCp(CO) as a triplet)", "note": "Its own record has doubts.", "ωB97M-V": -18.3, "PW6B95-D3(BJ)": -4.8, "PBE0-D3(BJ)": -16.3, "r²SCAN-D4": -67.9}, {"member": "CoCp(CO) + H2O → CoHCp(OH)(CO) (Cp is cyclopentadienyl, C5H5) (CoCp(CO) as a triplet)", "note": "Its own record has doubts.", "ωB97M-V": 56.1, "PW6B95-D3(BJ)": 66.2, "PBE0-D3(BJ)": 68.3, "r²SCAN-D4": 6.0}, {"member": "CoCp(CO) + HBr → CoHCpBr(CO) (Cp is cyclopentadienyl, C5H5) (CoCp(CO) as a triplet)", "note": "Its own record has doubts.", "ωB97M-V": -71.0, "PW6B95-D3(BJ)": -64.3, "PBE0-D3(BJ)": -66.6, "r²SCAN-D4": -117.9}, {"member": "CoCp(CO) + HCl → CoHCpCl(CO) (Cp is cyclopentadienyl, C5H5) (CoCp(CO) as a triplet)", "note": "Its own record has doubts.", "ωB97M-V": -49.0, "PW6B95-D3(BJ)": -40.8, "PBE0-D3(BJ)": -41.8, "r²SCAN-D4": -95.0}, {"member": "CoCp(CO) + HI → CoHCpI(CO) (Cp is cyclopentadienyl, C5H5) (CoCp(CO) as a triplet)", "note": "Its own record has doubts.", "ωB97M-V": -86.5, "PW6B95-D3(BJ)": -82.3, "PBE0-D3(BJ)": -86.8, "r²SCAN-D4": -136.5}, {"member": "CoCp(CO) + N2H4 → Co(NH2)2Cp(CO) (Cp is cyclopentadienyl, C5H5) (CoCp(CO) as a triplet)", "note": "Its own record has doubts.", "ωB97M-V": -32.0, "PW6B95-D3(BJ)": -25.6, "PBE0-D3(BJ)": -20.5, "r²SCAN-D4": -92.4}, {"member": "CoCp(CO) + NH3 → CoH(NH2)Cp(CO) (Cp is cyclopentadienyl, C5H5) (CoCp(CO) as a triplet)", "note": "Its own record has doubts.", "ωB97M-V": 72.2, "PW6B95-D3(BJ)": 80.5, "PBE0-D3(BJ)": 76.3, "r²SCAN-D4": 13.7}, {"member": "CoCp(CO) + Si2H6 → Co(SiH3)2Cp(CO) (Cp is cyclopentadienyl, C5H5) (CoCp(CO) as a triplet)", "ωB97M-V": -110.2, "PW6B95-D3(BJ)": -101.1, "PBE0-D3(BJ)": -107.9, "r²SCAN-D4": -163.7}, {"member": "CoCp(CO) + SiH2Cl2 → Co(SiH2Cl)CpCl(CO) (Cp is cyclopentadienyl, C5H5) (CoCp(CO) as a triplet)", "note": "Its own record has doubts.", "ωB97M-V": -35.0, "PW6B95-D3(BJ)": -32.9, "PBE0-D3(BJ)": -34.6, "r²SCAN-D4": -80.5}, {"member": "CoCp(CO) + SiH2Cl2 → CoH(SiHCl2)Cp(CO) (Cp is cyclopentadienyl, C5H5) (CoCp(CO) as a triplet)", "note": "Its own record has doubts.", "ωB97M-V": -91.0, "PW6B95-D3(BJ)": -82.7, "PBE0-D3(BJ)": -94.0, "r²SCAN-D4": -145.6}, {"member": "CoCp(CO) + SiH4 → CoH(SiH3)Cp(CO) (Cp is cyclopentadienyl, C5H5) (CoCp(CO) as a triplet)", "note": "Its own record has doubts.", "ωB97M-V": -61.6, "PW6B95-D3(BJ)": -54.3, "PBE0-D3(BJ)": -66.1, "r²SCAN-D4": -118.0}], "agreement": {"margin": 4.0, "all methods": {"on_each_member's_sign": {"agree": 14, "disagree": 1}, "on_each_pair's_order": {"agree": 96, "disagree": 1, "too_close_to_tell": 8}}, "PW6B95-D3(BJ) against ωB97M-V": {"on_each_member's_sign": {"agree": 15, "disagree": 0}, "on_each_pair's_order": {"agree": 101, "disagree": 0, "too_close_to_tell": 4}, "mean_difference": 7.36, "mean_absolute_difference_as_percent_of_the_mean_size": 9.9, "mean_absolute_difference_in_changes_between_members_as_percent_of_their_mean_size": 3.8}, "PBE0-D3(BJ) against ωB97M-V": {"on_each_member's_sign": {"agree": 15, "disagree": 0}, "on_each_pair's_order": {"agree": 98, "disagree": 0, "too_close_to_tell": 7}, "mean_difference": 3.82, "mean_absolute_difference_as_percent_of_the_mean_size": 7.2, "mean_absolute_difference_in_changes_between_members_as_percent_of_their_mean_size": 7.9}, "r²SCAN-D4 against ωB97M-V": {"on_each_member's_sign": {"agree": 14, "disagree": 1}, "on_each_pair's_order": {"agree": 99, "disagree": 0, "too_close_to_tell": 6}, "mean_difference": -52.0, "mean_absolute_difference_as_percent_of_the_mean_size": 70.2, "mean_absolute_difference_in_changes_between_members_as_percent_of_their_mean_size": 6.9}}}, {"quantity": "the enthalpy of the fastest path's highest saddle over the free reactants at 298 K, in kJ/mol", "methods_and_checks": ["Single points in def2-TZVPD in PySCF, on ωB97X-D3(BJ) structures (or in a few cases ωB97X-V's) that the learned potential OrbMol-v2 proposed, with harmonic thermal terms. Each is one reaction of free molecules in the gas, which was listed by rule, and the pair may react faster in another way. Against measurements on small molecules, ωB97M-V missed three of our five marks. Its reaction enthalpies are off by 7 kJ/mol on average (8%) in 27 cases with no transition metal, which passed, and by 20 (24%) in 14 with one, which missed. Its 16 rates of abstraction are off threefold on average, which passed. Its 12 other rates are off twentyfold, and their changes between like cases by 106%, which missed. The worst are its only two of transition metals: Ti(NMe2)4 with NH3 is ten million times too slow, for no known reason, and Fe(CO)4 with H2, which changes spin, 20,000 times too fast. Its 20 activation energies are off by 7 kJ/mol (42%), which missed. In that order CCSD(T), which lacks that Ti case, is off by 6%, 16%, elevenfold, eightfold and 21%. Four more cases have no calculated rate. Nearly all the rates are of silanes and germanes, and none is of Mo, W, Ru, Rh or Ir, nor of an exchange between centres, a silylation, an addition to an oxo or a transfer of O."], "members": [{"member": "CoCp(CO) + CH3CH2I → Co(C2H5)CpI(CO) (Cp is cyclopentadienyl, C5H5) (CoCp(CO) as a triplet)", "note": "Its own record has doubts.", "ωB97M-V": 55.7, "PW6B95-D3(BJ)": 49.2, "PBE0-D3(BJ)": 49.9, "r²SCAN-D4": 23.6}, {"member": "CoCp(CO) + CH3OH → CoH(CH3O)Cp(CO) (Cp is cyclopentadienyl, C5H5) (CoCp(CO) as a triplet)", "note": "Its own record has doubts.", "ωB97M-V": 100.9, "PW6B95-D3(BJ)": 105.7, "PBE0-D3(BJ)": 102.7, "r²SCAN-D4": 34.9}, {"member": "CoCp(CO) + H2O → CoHCp(OH)(CO) (Cp is cyclopentadienyl, C5H5) (CoCp(CO) as a triplet)", "note": "Its own record has doubts.", "ωB97M-V": 109.6, "PW6B95-D3(BJ)": 113.8, "PBE0-D3(BJ)": 111.4, "r²SCAN-D4": 46.4}, {"member": "CoCp(CO) + NH3 → CoH(NH2)Cp(CO) (Cp is cyclopentadienyl, C5H5) (CoCp(CO) as a triplet)", "note": "Its own record has doubts.", "ωB97M-V": 104.3, "PW6B95-D3(BJ)": 109.7, "PBE0-D3(BJ)": 104.0, "r²SCAN-D4": 45.3}], "agreement": {"margin": 4.0, "all methods": {"on_each_member's_sign": {"agree": 4, "disagree": 0}, "on_each_pair's_order": {"agree": 4, "disagree": 0, "too_close_to_tell": 2}}, "PW6B95-D3(BJ) against ωB97M-V": {"on_each_member's_sign": {"agree": 4, "disagree": 0}, "on_each_pair's_order": {"agree": 5, "disagree": 0, "too_close_to_tell": 1}, "mean_difference": 1.98, "mean_absolute_difference_as_percent_of_the_mean_size": 5.6, "mean_absolute_difference_in_changes_between_members_as_percent_of_their_mean_size": 22.0}, "PBE0-D3(BJ) against ωB97M-V": {"on_each_member's_sign": {"agree": 4, "disagree": 0}, "on_each_pair's_order": {"agree": 5, "disagree": 0, "too_close_to_tell": 1}, "mean_difference": -0.625, "mean_absolute_difference_as_percent_of_the_mean_size": 2.6, "mean_absolute_difference_in_changes_between_members_as_percent_of_their_mean_size": 15.1}, "r²SCAN-D4 against ωB97M-V": {"on_each_member's_sign": {"agree": 4, "disagree": 0}, "on_each_pair's_order": {"agree": 4, "disagree": 0, "too_close_to_tell": 2}, "mean_difference": -55.1, "mean_absolute_difference_as_percent_of_the_mean_size": 59.5, "mean_absolute_difference_in_changes_between_members_as_percent_of_their_mean_size": 64.1}}}]}